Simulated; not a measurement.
{"formula": "Cs3AgPo", "space_group": "P6_3/m", "property": "Bader charges", "method": {"name": "r²SCAN+rVV10, with Bader's analysis of the density", "program": "our DFT code", "known_error": "In our tests on over 100 crystals, our DFT code's and VASP's mean charges of an element differed by 0.01 e in the median, and by about 0.3 e at most, in perchlorates, where our DFT code's match a calculation with all the electrons."}, "notes": ["A Bader charge is not an oxidation state: in a salt it's usually smaller, and in an alloy it also counts how the atoms share the space.", "Our own script averages the atoms' charges, and gives any maximum of the density on a bond between two like atoms of a non-metal or metalloid to those atoms.", "Electrons between the atoms, as in an electride, count as an atom's unless the density has a maximum there.", "The values leave out spin–orbit coupling.", "The remaining notes are on the crystal's structure and ground state.", "Nearly all the compounds of Po from which the hull is built are copies of like elements' compounds, so a missing competing phase is likelier than usual."], "structure": {"cell": {"a": 10.083, "c": 5.563}, "sites": [["Cs", "6h", 0.3768, 0.079, 0.25], ["Ag", "2b", 0, 0, 0], ["Po", "2c", "1/3", "2/3", 0.25]], "relaxed_in": "r²SCAN+rVV10", "starting_structure": "a guess, made by putting other elements into another crystal's structure, with its cell estimated from like compounds, by learned potentials and a fit to DFT's volumes"}, "values": {"mean_charges_e": {"Cs": 0.68, "Ag": -0.62, "Po": -1.43}, "mean_basin_volumes_Å3": {"Cs": 45.1, "Ag": 40.6, "Po": 69.1}}, "ground_state": {"method": "r²SCAN+rVV10", "program": "our DFT code", "energy_above_hull_meV_per_atom": 43, "magnetic_order": "none"}, "run_times": {"this_property": ["Our DFT code, r²SCAN+rVV10 single point with Bader charges (10 atoms, 225 k-points): 16 s on 16 vCPUs (Intel Xeon)."]}}